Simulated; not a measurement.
{"material": "R-3m Pt₃Te₄(0001) on C2/m MnPS₃(001)", "family": "metals on semiconductors and insulators", "design": {"substrate": "MnPS3", "film": "Pt3Te4", "fit": 1}, "method": "One abrupt interface between two stoichiometric slabs in vacuum, at 0 K, with the film strained to the substrate. Indices are on the axes of each space group's standard setting. Each crystal was relaxed beforehand in r²SCAN+rVV10 in VASP. The learned potential PET-MAD ranked its faces and endings, and with D3 chose the arrangement, and but for magnetic metals and some other magnets set the film's thinning and inner displacements and each slab's far face, which DFT holds as they are. r²SCAN+rVV10 in our DFT code (PAW, 480 eV, dipole correction) relaxed up to 6 Å on each side of the interface, and the same atoms of each slab alone, for up to three pairs of endings. The values are those of the pair with the highest work of separation less the cost of its two cuts, which is the potential's less what the bare slabs gain in DFT. Band edges are those of the unstrained bulk crystals in HSE06, plus any spin–orbit shift from r²SCAN in VASP, lined up by the atoms' potentials in each slab's middle, and followed to the interface along any field there.", "check_against_measurements": {"summary": "The barriers were compared with published measurements on 249 pairs, whatever face was measured and with a pair's two barriers related by its measured gap, and were 0.45 eV off for electrons and 0.53 for holes (root mean square), with the largest misses on wide gaps. Their differences between two substrates under one metal beat predicting none, though for electrons only narrowly without the gaps of over 5 eV, but those between two metals on one substrate didn't: they were 0.44 eV off against 0.38, though 70% of those measured at 0.2 eV or more had the right sign. The works were compared with those of 62 pairs, mostly from liquid drops on ceramics or glass and then raised by 28% (the median by which the solid metals' calculated surface energies exceed their liquids' measured surface tensions), and were 0.76 J/m² too high on average, most of all on nitrides, SiC and diamond, and their differences were worse than predicting none (1.04 against 0.54 J/m²). The dipole is unchecked. Where two metals' barriers were calculated to differ by 0.65 eV or more, the measured difference was typically a third of that, so a ranking of metals is the calculation's, and may not hold in real contacts. The 25 electron barriers that were calculated at 0.6 eV or less, with 1.5 eV or more for holes, were 0.5 eV too low on average. About a fifth of the library was added after this comparison: most of its magnets, ordered alloys and semimetals, every crystal of over 24 atoms, and those with Pr, Nd or a noble gas. Eleven electron barriers with those metals, seven of them Cr's, were then 0.77 eV off, or 0.43 without Cr on BN, which was 2.2 eV too low. Three more were stopped unfinished.", "properties": {"electron barrier": {"bar": "missed, with an error in a change of substrate of 0.63 eV, against a bar of 0.40 and 1.31 for predicting no change", "least_change_taken_as_resolved": "0.65 eV"}, "hole barrier": {"bar": "missed, with an error in a change of substrate of 0.80 eV, against a bar of 0.40 and 1.71 for predicting no change", "least_change_taken_as_resolved": "0.8 eV"}}, "failed": {"a barrier's change between two metals on one substrate": "an error of 0.44 eV, against a bar of 0.40 and 0.38 for predicting no change", "work of separation": "an error in a change of 1.04 J/m², against a bar of 0.45 and 0.54 for predicting no change"}}, "known_limit": "Against measurements of liquid metals on crystals with a gap, this method's works of separation did worse than predicting no change. They are those of ideal, clean faces, and can be many times the measured ones, above all on diamond, SiC and nitrides.", "warnings": ["HSE06 can miss a magnet's gap by over 1 eV. It makes those of iron(III)'s and chromium(III)'s oxides too wide, and those of manganese(II)'s compounds too narrow.", "Nothing tests how far the two crystals would react in time, or whether this interface could be grown. Other faces, endings or oxygen contents can give very different values."], "substrate": {"formula": "MnPS3", "space_group": "C2/m", "lattice_lengths_A": [6.027, 10.438, 6.794], "face": "(001)", "cells_in_the_ending": 1, "outer_planes_before_relaxing": "S₃, P at 0.5 Å, Mn₂ at 1.6 Å, P at 2.7 Å", "on_the_relaxed_bare_face": "each element's outermost atom lies at a depth of 0.0 Å for S, 0.5 Å for P and 1.6 Å for Mn", "space_group_note": "The group is that without the spins. The cell was relaxed in a magnetic order of lower symmetry.", "hse06_gap_eV": 2.99, "r2scan_rvv10_gap_without_spin_orbit_coupling_eV": 1.91, "spin_orbit_coupling_included": false, "bare_ionisation_energy_eV": 6.69, "bare_electron_affinity_eV": 3.7}, "film": {"formula": "Pt3Te4", "space_group": "R-3m", "lattice_lengths_A": [3.997, 3.997, 36.232], "face": "(0001)", "cells_in_the_ending": 1, "outer_planes_before_relaxing": "Te, Pt at 1.2 Å, Pt at 2.7 Å", "on_the_relaxed_bare_face": "each element's outermost atom lies at a depth of 0.0 Å for Te and 1.3 Å for Pt", "note": "The lattice lengths are the unstrained crystal's, and the bare levels the strained film's.", "bare_work_function_eV": 4.75}, "fit": "7 cells of Pt₃Te₄(0001) on 3 of MnPS₃(001), with [5-4-10] along [010], in 94.4 Å² and 139 atoms; the film is strained by −1.3% and −1.3% in the plane and +2.1% along its normal", "values": {"electron_barrier_eV": 0.94, "hole_barrier_eV": 2.05, "work_of_separation_J_per_m2": 0.28, "shortest_distance_across_A": 3.51, "interface_dipole_eV": 0.1}, "standard_errors": {}, "definitions": {"electron_barrier_eV": "The substrate's conduction edge less the Fermi level.", "hole_barrier_eV": "The Fermi level less the substrate's valence edge.", "work_of_separation_J_per_m2": "The energy to part the interface into two relaxed slabs, with the film still strained.", "shortest_distance_across_A": "The shortest distance between an atom of the substrate and one of the film.", "interface_dipole_eV": "How far joining raises the film's levels against the substrate's, from where a common vacuum level puts them."}, "search": ["the learned potential PET-MAD, with D3's dispersion, relaxed 32 placings of 2 pairs of endings, and has a work of separation of 0.33 J/m² for this one", "MnPS₃ ends, before relaxing and in one cell of its face, in S₃, P at 0.5 Å, Mn₂ at 1.6 Å, P at 2.7 Å", "Pt₃Te₄ ends, before relaxing and in one cell of its face, in Te, Pt at 1.2 Å, Pt at 2.7 Å", "the potential has no spin, and was given Mg in place of Mn", "in the search, magnetic MnPS₃ kept its bulk's structure throughout"], "other_endings": ["in the same DFT with Pt₃Te₄ ending in Te, Pt at 1.4 Å, Te at 2.8 Å, which ranks 0.03 J/m² behind: electron barrier 0.82 eV, hole barrier 2.16 eV, dipole +0.12 eV and work of separation 0.25 J/m², with a bare work function of 4.65 eV for Pt₃Te₄ and Te–S nearest across (its joined cell's furthest atom, of Pt, moved 0.12 Å)"], "bonding": "shortest distance across 3.51 Å (Te–S, the film's atom first); contacts within 1.17 times their covalent radii and 0.7 Å of both atoms' shortest: none", "magnetism": ["bulk MnPS₃ is antiferromagnetic, with 4.4 µB on Mn, which came lowest from 10 collinear starts in VASP's r²SCAN before it was relaxed, though another nearly ties with it; longer and non-collinear orders weren't tried, and the real crystal's may differ", "in our DFT code's spheres, which differ from VASP's, its magnetic atoms nearest the interface have 4.3 µB on Mn, against 4.3 µB on Mn at the bare face; inside the slab they have 4.3 µB on Mn", "MnPS₃'s cells are counted as magnetic ones, and its slab's moments needn't cancel", "with spins started as in the bulk, the joined cell has 0.0 µB, and its parts 0.0"], "moments_of_the_structures_atoms_bohr_magnetons": [0.0, -0.0, 0.0, 0.0, 4.33, -4.33, 0.0, 0.0, 0.0, -0.0, -0.0, 0.0, -0.0, -0.0, 4.33, -4.33, 0.0, 0.0, 0.0, -0.0, -0.0, -0.0, -0.0, 0.0, 4.32, -4.33, -0.0, -0.0, 0.0, 0.0, 0.0, -0.0, 0.0, -0.0, 4.33, -4.33, 0.0, -0.0, 0.0, -0.0, -0.0, 0.0, 0.0, 0.0, 4.33, -4.33, 0.0, -0.0, 0.0, -0.0, -0.0, 0.0, 0.0, -0.0, 4.31, -4.31, -0.0, -0.0, -0.0, -0.0, 0.0, -0.0, 0.0, 0.0, 4.33, -4.33, -0.0, -0.0, 0.0, -0.0, -0.0, 0.0, 0.0, 0.0, 4.33, -4.33, -0.0, 0.0, 0.0, -0.0, 0.0, 0.0, -0.0, 0.0, 4.32, -4.31, 0.0, 0.0, -0.0, -0.0, 0.0, -0.0, -0.0, -0.0, -0.0, -0.0, -0.0, -0.0, 0.0, -0.0, -0.0, -0.0, -0.0, 0.0, -0.0, -0.0, -0.0, -0.0, -0.0, -0.0, 0.0, -0.0, -0.0, -0.0, 0.0, 0.0, -0.0, 0.0, 0.0, 0.0, 0.0, 0.0, 0.0, 0.0, -0.0, -0.0, -0.0, -0.0, -0.0, -0.0, 0.0, -0.0, -0.0, -0.0, -0.0, 0.0, -0.0, -0.0, 0.0], "structure": {"cell_A": [[0.0, 10.438, 0.0], [-9.041, 5.219, 0.0], [0.0, 0.0, 43.2]], "symbols": "S S S P Mn Mn P S S S S S S P Mn Mn P S S S S S S P Mn Mn P S S S S S S P Mn Mn P S S S S S S P Mn Mn P S S S S S S P Mn Mn P S S S S S S P Mn Mn P S S S S S S P Mn Mn P S S S S S S P Mn Mn P S S S Te Pt Te Te Pt Pt Te Te Pt Te Te Pt Pt Te Te Pt Te Te Pt Pt Te Te Pt Te Te Pt Pt Te Te Pt Te Te Pt Pt Te Te Pt Te Te Pt Pt Te Te Pt Te Te Pt Pt Te", "substrate_atoms": 90, "positions_from_the_learned_potential_A": [[-9.02, 13.96, 7.02], [-3.0, 6.92, 7.02], [-8.95, 10.44, 7.02], [-6.99, 10.44, 7.54], [-3.98, 8.69, 8.63], [-0.96, 6.96, 8.63], [-0.96, 10.44, 9.73], [-5.03, 10.44, 10.24], [-7.97, 12.13, 10.25], [-1.94, 8.74, 10.25], [-4.02, 8.74, 13.51], [-1.01, 6.92, 13.51], [-6.96, 10.44, 13.52], [-1.98, 5.22, 14.03], [-1.99, 8.69, 15.13], [-8.01, 12.18, 15.13], [-5.0, 10.44, 16.23], [-3.04, 10.44, 16.74], [-2.97, 6.92, 16.75], [-8.99, 13.96, 16.75], [-2.03, 8.74, 20.01], [-8.06, 12.13, 20.01], [-1.96, 5.22, 20.02], [-9.04, 10.44, 20.53], [0.0, 8.69, 21.63], [-3.01, 6.96, 21.63], [-3.02, 10.44, 22.72], [-1.06, 10.44, 23.24], [-0.98, 6.92, 23.24], [-3.99, 8.74, 23.24], [-6.01, 8.74, 7.02], [-9.02, 6.92, 7.02], [-5.93, 5.22, 7.02], [-3.97, 5.22, 7.54], [-0.96, 3.48, 8.63], [-6.99, 6.96, 8.63], [-6.99, 10.44, 9.73], [-2.02, 5.22, 10.24], [-4.95, 6.92, 10.25], [-7.97, 8.74, 10.25], [-1.01, 3.52, 13.51], [-7.04, 6.92, 13.51], [-3.95, 5.22, 13.52], [-8.01, 5.22, 14.03], [-8.01, 8.69, 15.13], [-5.0, 6.96, 15.13], [-1.99, 5.22, 16.23], [-0.03, 5.22, 16.74], [-8.99, 6.92, 16.75], [-5.98, 8.74, 16.75], [-8.06, 8.74, 20.01], [-5.05, 6.92, 20.01], [-7.99, 5.22, 20.02], [-6.02, 5.22, 20.53], [-6.03, 8.69, 21.63], [0.0, 1.74, 21.63], [-0.0, 5.22, 22.72], [-7.08, 10.44, 23.24], [-7.01, 6.92, 23.24], [-0.98, 3.52, 23.24], [-3.0, 3.52, 7.02], [-6.01, 12.13, 7.02], [-2.92, 10.44, 7.02], [-0.96, 10.44, 7.54], [-6.99, 13.91, 8.63], [-3.98, 12.18, 8.63], [-3.98, 5.22, 9.73], [-8.04, 5.22, 10.24], [-1.94, 1.7, 10.25], [-4.95, 3.52, 10.25], [-7.04, 13.96, 13.51], [-4.02, 12.13, 13.51], [-0.93, 10.44, 13.52], [-5.0, 10.44, 14.03], [-5.0, 3.48, 15.13], [-1.99, 1.74, 15.13], [-8.02, 5.22, 16.23], [-6.06, 5.22, 16.74], [-5.98, 12.13, 16.75], [-2.97, 3.52, 16.75], [-5.05, 3.52, 20.01], [-2.03, 1.7, 20.01], [-4.97, 10.44, 20.02], [-3.01, 10.44, 20.53], [-3.01, 3.48, 21.63], [-6.03, 12.18, 21.63], [-6.03, 5.22, 22.72], [-4.07, 5.22, 23.24], [-3.99, 12.13, 23.24], [-7.01, 13.96, 23.24], [-5.73, 3.67, 36.18], [-3.58, 2.93, 34.75], [-5.3, 11.88, 33.34], [-5.73, 3.67, 30.61], [-3.57, 2.93, 29.35], [-4.0, 5.17, 27.87], [-5.71, 3.67, 26.61], [-0.56, 8.15, 36.18], [-7.45, 12.62, 34.75], [-0.13, 5.91, 33.34], [-0.55, 8.15, 30.59], [-7.44, 12.62, 29.34], [-7.87, 14.86, 27.84], [-0.55, 8.16, 26.6], [-7.02, 10.38, 36.18], [-4.87, 9.64, 34.75], [-6.59, 8.15, 33.34], [-7.02, 10.38, 30.6], [-4.87, 9.63, 29.34], [-5.28, 11.88, 27.86], [-7.01, 10.38, 26.66], [-1.86, 4.42, 36.18], [-8.74, 8.89, 34.75], [-1.42, 2.18, 33.34], [-1.85, 4.42, 30.61], [-8.75, 8.89, 29.33], [-0.14, 5.92, 27.85], [-1.86, 4.44, 26.61], [-8.31, 6.65, 36.18], [-6.16, 5.91, 34.75], [-7.88, 14.86, 33.34], [-8.32, 6.66, 30.59], [-6.16, 5.9, 29.35], [-6.59, 8.13, 27.85], [-8.33, 6.66, 26.6], [-3.15, 11.13, 36.18], [-0.99, 10.38, 34.75], [-2.72, 8.89, 33.34], [-3.14, 11.12, 30.59], [-0.99, 10.38, 29.32], [-1.43, 2.19, 27.84], [-3.14, 11.12, 26.61], [-4.44, 7.4, 36.18], [-2.29, 6.65, 34.75], [-4.01, 5.17, 33.34], [-4.44, 7.4, 30.61], [-2.28, 6.66, 29.35], [-2.72, 8.88, 27.84], [-4.44, 7.38, 26.6]], "relaxed_positions_A": [[-9.02, 13.96, 7.02], [-3.0, 6.92, 7.02], [-8.95, 10.44, 7.02], [-6.99, 10.44, 7.54], [-3.98, 8.69, 8.63], [-0.96, 6.96, 8.63], [-0.96, 10.44, 9.73], [-5.03, 10.44, 10.24], [-7.97, 12.13, 10.25], [-1.94, 8.74, 10.25], [-4.02, 8.74, 13.51], [-1.01, 6.92, 13.51], [-6.96, 10.44, 13.52], [-1.98, 5.22, 14.03], [-1.99, 8.69, 15.13], [-8.01, 12.18, 15.13], [-5.0, 10.44, 16.23], [-3.04, 10.44, 16.74], [-2.97, 6.92, 16.75], [-8.99, 13.96, 16.75], [-2.03, 8.74, 20.01], [-8.07, 12.14, 19.98], [-1.97, 5.22, 20.0], [-9.04, 10.43, 20.49], [-0.01, 8.7, 21.61], [-3.02, 6.96, 21.62], [-3.02, 10.45, 22.72], [-1.05, 10.45, 23.25], [-0.99, 6.89, 23.23], [-4.0, 8.76, 23.25], [-6.01, 8.74, 7.02], [-9.02, 6.92, 7.02], [-5.93, 5.22, 7.02], [-3.97, 5.22, 7.54], [-0.96, 3.48, 8.63], [-6.99, 6.96, 8.63], [-6.99, 10.44, 9.73], [-2.02, 5.22, 10.24], [-4.95, 6.92, 10.25], [-7.97, 8.74, 10.25], [-1.01, 3.52, 13.51], [-7.04, 6.92, 13.51], [-3.95, 5.22, 13.52], [-8.01, 5.22, 14.03], [-8.01, 8.69, 15.13], [-5.0, 6.96, 15.13], [-1.99, 5.22, 16.23], [-0.03, 5.22, 16.74], [-8.99, 6.92, 16.75], [-5.98, 8.74, 16.75], [-8.06, 8.74, 19.97], [-5.04, 6.92, 19.99], [-7.99, 5.22, 20.0], [-6.02, 5.22, 20.51], [-6.02, 8.69, 21.59], [0.01, 1.74, 21.61], [0.0, 5.21, 22.68], [-7.07, 10.44, 23.17], [-6.99, 6.93, 23.22], [-0.96, 3.5, 23.21], [-3.0, 3.52, 7.02], [-6.01, 12.13, 7.02], [-2.92, 10.44, 7.02], [-0.96, 10.44, 7.54], [-6.99, 13.91, 8.63], [-3.98, 12.18, 8.63], [-3.98, 5.22, 9.73], [-8.04, 5.22, 10.24], [-1.94, 1.7, 10.25], [-4.95, 3.52, 10.25], [-7.04, 13.96, 13.51], [-4.02, 12.13, 13.51], [-0.93, 10.44, 13.52], [-5.0, 10.44, 14.03], [-5.0, 3.48, 15.13], [-1.99, 1.74, 15.13], [-8.02, 5.22, 16.23], [-6.06, 5.22, 16.74], [-5.98, 12.13, 16.75], [-2.97, 3.52, 16.75], [-5.04, 3.52, 19.99], [-2.03, 1.7, 19.99], [-4.97, 10.44, 20.0], [-3.01, 10.44, 20.52], [-3.01, 3.48, 21.61], [-6.03, 12.19, 21.59], [-6.02, 5.22, 22.71], [-4.06, 5.21, 23.25], [-4.01, 12.16, 23.21], [-7.03, 13.96, 23.21], [-5.75, 3.65, 36.13], [-3.6, 2.91, 34.7], [-5.32, 11.86, 33.28], [-5.71, 3.67, 30.63], [-3.56, 2.93, 29.38], [-4.02, 5.17, 27.9], [-5.71, 3.68, 26.64], [-0.58, 8.13, 36.13], [-7.47, 12.6, 34.7], [-0.15, 5.89, 33.28], [-0.54, 8.15, 30.61], [-7.43, 12.62, 29.36], [-7.88, 14.86, 27.87], [-0.56, 8.16, 26.62], [-7.04, 10.36, 36.13], [-4.89, 9.62, 34.7], [-6.61, 8.13, 33.28], [-7.0, 10.39, 30.62], [-4.86, 9.63, 29.36], [-5.29, 11.88, 27.88], [-7.02, 10.38, 26.68], [-1.87, 4.4, 36.13], [-8.76, 8.87, 34.7], [-1.44, 2.16, 33.28], [-1.83, 4.42, 30.63], [-8.73, 8.9, 29.36], [-0.15, 5.92, 27.87], [-1.88, 4.44, 26.64], [-8.33, 6.63, 36.13], [-6.18, 5.89, 34.7], [-7.9, 14.84, 33.28], [-8.31, 6.66, 30.61], [-6.15, 5.91, 29.38], [-6.6, 8.13, 27.87], [-8.34, 6.65, 26.62], [-3.17, 11.11, 36.13], [-1.01, 10.36, 34.7], [-2.74, 8.87, 33.28], [-3.13, 11.12, 30.62], [-0.98, 10.38, 29.34], [-1.44, 2.19, 27.86], [-3.14, 11.11, 26.63], [-4.46, 7.38, 36.13], [-2.3, 6.63, 34.7], [-4.03, 5.15, 33.28], [-4.42, 7.4, 30.62], [-2.27, 6.66, 29.37], [-2.73, 8.88, 27.86], [-4.45, 7.38, 26.63]], "largest_force_eV_per_A": 0.031}, "run_times": ["structure search with the learned potential PET-MAD and D3 (139 atoms): 127 s on 16 vCPUs (Intel Xeon).", "r²SCAN+rVV10 potentials and edges of a bulk crystal in our DFT code (10 atoms): 22 s on 16 vCPUs (AMD EPYC).", "HSE06 band edges of a bulk crystal in our DFT code (10 atoms): 52 s on 16 vCPUs (AMD EPYC).", "r²SCAN+rVV10 relaxation of a slab in our DFT code, 5 runs (49 to 139 atoms): 53 to 696 s each on 16 vCPUs (AMD EPYC).", "r²SCAN+rVV10 single point of a slab in our DFT code, 2 runs (139 atoms): 424 to 597 s each on 60 vCPUs (Intel Xeon).", "r²SCAN+rVV10 single point of a slab in our DFT code, 3 runs (49 to 90 atoms): 93 to 107 s each on 16 vCPUs (AMD EPYC)."]}